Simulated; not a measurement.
{"material": "F-43m NbRuSb(110) on F-43m BeSe(110)", "family": "junctions of semiconductors and insulators", "design": {"substrate": "BeSe", "film": "NbRuSb", "fit": 1}, "method": "One abrupt interface between two stoichiometric slabs in vacuum, at 0 K, with the film strained to the substrate. Indices are on the axes of each space group's standard setting. Each crystal was relaxed beforehand in r²SCAN+rVV10 in VASP. The learned potential PET-MAD ranked its faces and endings, and with D3 chose the arrangement, and but for magnetic metals and some other magnets set the film's thinning and inner displacements and each slab's far face, which DFT holds as they are. r²SCAN+rVV10 in our DFT code (PAW, 480 eV, dipole correction) relaxed up to 6 Å on each side of the interface, and the same atoms of each slab alone, for up to three pairs of endings. The values are those of the pair with the highest work of separation less the cost of its two cuts, which is the potential's less what the bare slabs gain in DFT. Band edges are those of the unstrained bulk crystals in HSE06, plus any spin–orbit shift from r²SCAN in VASP, lined up by the atoms' potentials in each slab's middle, and followed to the interface along any field there.", "check_against_measurements": {"summary": "The valence offsets were compared with published measurements on 103 pairs, whatever face was measured, and the conduction offsets on 40, many of them derived from measured gaps. They were 0.91 and 0.93 eV off (root mean square). Half of the valence offsets were within 0.38 eV, but 19 missed by over 1 eV, and the worst by 3.9 eV. Sorted afterwards, those with a face that is said to be made neutral by a partly filled plane, or with a warning of a field, did no better than predicting no change, and those with a gap of over 6 eV were about 1.2 eV off. The work and the dipole are unchecked. About a fifth of the library was added after this comparison: most of its magnets, ordered alloys and semimetals, every crystal of over 24 atoms, and those with Pr, Nd or a noble gas.", "properties": {"valence offset": {"bar": "missed, with a mean error in a change of 0.92 eV, against a bar of 0.35 and 1.76 for predicting no change", "least_change_taken_as_resolved": "0.95 eV"}, "conduction offset": {"bar": "missed, with a mean error in a change of 0.70 eV, against a bar of 0.35 and 1.42 for predicting no change", "least_change_taken_as_resolved": "0.95 eV"}}}, "known_limit": "Our DFT code often warns that a k-mesh, which is shifted off Γ, lacks the crystal's symmetry. For 107 bulk crystals with that warning, the HSE06 gaps were within 0.1 eV of VASP's. Its effect on the slabs is untested.", "warnings": ["Nothing tests how far the two crystals would react in time, or whether this interface could be grown. Other faces, endings or oxygen contents can give very different values."], "substrate": {"formula": "BeSe", "space_group": "F-43m", "lattice_lengths_A": [5.156, 5.156, 5.156], "face": "(110)", "cells_in_the_ending": 1, "outer_planes_before_relaxing": "BeSe, BeSe at 1.8 Å", "on_the_relaxed_bare_face": "each element's outermost atom lies at a depth of 0.0 Å for Se and 0.5 Å for Be", "hse06_gap_eV": 3.34, "r2scan_rvv10_gap_without_spin_orbit_coupling_eV": 3.06, "spin_orbit_coupling_included": true, "bare_ionisation_energy_eV": 6.39, "bare_electron_affinity_eV": 3.05}, "film": {"formula": "NbRuSb", "space_group": "F-43m", "lattice_lengths_A": [6.15, 6.15, 6.15], "face": "(110)", "cells_in_the_ending": 1, "outer_planes_before_relaxing": "NbRuSb, NbRuSb at 2.2 Å", "on_the_relaxed_bare_face": "each element's outermost atom lies at a depth of 0.0 Å for Sb, 0.3 Å for Nb and 0.3 Å for Ru", "note": "The lattice lengths are the unstrained crystal's, and the bare levels the strained film's.", "hse06_gap_eV": 0.99, "r2scan_rvv10_gap_without_spin_orbit_coupling_eV": 0.56, "spin_orbit_coupling_included": true, "bare_ionisation_energy_eV": 4.73, "bare_electron_affinity_eV": 3.74}, "fit": "2 cells of NbRuSb(110) on 3 of BeSe(110), with [001] along [1-1-2], in 56.4 Å² and 126 atoms; the film is strained by +2.7% and +2.7% in the plane and −2.5% along its normal", "values": {"valence_offset_eV": 1.13, "conduction_offset_eV": -1.22, "work_of_separation_J_per_m2": 1.04, "shortest_distance_across_A": 2.41, "interface_dipole_eV": -0.53, "alignment": "straddling (type I), with the lower conduction edge in NbRuSb and the higher valence edge in NbRuSb"}, "standard_errors": {}, "definitions": {"valence_offset_eV": "The film's valence edge less the substrate's.", "conduction_offset_eV": "The film's conduction edge less the substrate's.", "work_of_separation_J_per_m2": "The energy to part the interface into two relaxed slabs, with the film still strained.", "shortest_distance_across_A": "The shortest distance between an atom of the substrate and one of the film.", "interface_dipole_eV": "How far joining raises the film's levels against the substrate's, from where a common vacuum level puts them."}, "search": ["the learned potential PET-MAD, with D3's dispersion, relaxed 32 placings, and has a work of separation of 1.13 J/m² for this one", "BeSe ends, before relaxing and in one cell of its face, in BeSe, BeSe at 1.8 Å", "NbRuSb ends, before relaxing and in one cell of its face, in NbRuSb, NbRuSb at 2.2 Å"], "other_endings": [], "bonding": "shortest distance across 2.41 Å (Ru–Be, the film's atom first); contacts within 1.17 times their covalent radii and 0.7 Å of both atoms' shortest: Ru–Be 1.8 per nm² at 2.41 Å, Sb–Be 1.8 per nm² at 2.48 Å, Nb–Se 3.5 per nm² at 2.58–2.70 Å, Ru–Se 3.5 per nm² at 2.60–2.95 Å, Nb–Be 1.8 per nm² at 2.81 Å", "structure": {"cell_A": [[3.645, 5.156, 0.0], [-7.291, 5.156, 0.0], [0.0, 0.0, 53.76]], "symbols": "Be Se Be Se Be Se Be Se Be Se Be Se Be Se Be Se Be Se Be Se Be Se Be Se Be Se Be Se Be Se Be Se Be Se Be Se Be Se Be Se Be Se Be Se Be Se Be Se Be Se Be Se Be Se Be Se Be Se Be Se Nb Ru Sb Nb Ru Sb Nb Ru Sb Nb Ru Sb Nb Ru Sb Nb Ru Sb Nb Ru Sb Nb Ru Sb Nb Ru Sb Nb Ru Sb Nb Ru Sb Nb Ru Sb Nb Ru Sb Nb Ru Sb Nb Ru Sb Nb Ru Sb Nb Ru Sb Nb Ru Sb Nb Ru Sb Nb Ru Sb Nb Ru Sb Nb Ru Sb", "substrate_atoms": 60, "positions_from_the_learned_potential_A": [[-1.82, 7.36, 7.46], [-3.64, 6.36, 6.91], [-3.64, 5.17, 8.79], [-5.47, 3.87, 8.85], [-1.82, 7.73, 10.68], [-3.64, 6.44, 10.66], [-3.65, 5.16, 12.48], [-5.47, 3.87, 12.48], [-1.82, 7.73, 14.3], [-3.65, 6.44, 14.3], [-3.65, 5.16, 16.12], [-5.47, 3.87, 16.12], [-1.82, 7.73, 17.95], [-3.65, 6.44, 17.95], [-3.65, 5.16, 19.77], [-5.47, 3.88, 19.76], [-1.79, 7.71, 21.53], [-3.61, 6.47, 21.6], [-3.63, 5.1, 23.33], [-5.49, 3.98, 23.26], [-5.47, 7.36, 7.46], [0.0, 1.21, 6.91], [0.0, 0.01, 8.79], [1.82, 3.87, 8.85], [-5.47, 7.73, 10.68], [0.0, 1.28, 10.66], [-7.29, 5.16, 12.48], [1.82, 3.87, 12.48], [1.82, 2.58, 14.3], [0.0, 1.29, 14.3], [0.0, 0.0, 16.12], [1.82, 3.87, 16.12], [-5.47, 7.73, 17.95], [0.0, 1.29, 17.95], [3.62, 5.13, 19.74], [1.82, 3.83, 19.79], [-5.51, 7.66, 21.56], [-0.04, 1.25, 21.58], [3.55, 5.02, 23.29], [1.72, 3.77, 23.38], [-1.82, 2.21, 7.46], [0.0, 6.36, 6.91], [0.0, 5.17, 8.79], [-1.82, 3.87, 8.85], [-1.82, 2.57, 10.68], [0.0, 6.44, 10.66], [0.0, 5.16, 12.48], [-1.82, 3.87, 12.48], [-1.82, 2.58, 14.3], [0.0, 6.44, 14.3], [0.0, 5.16, 16.12], [-1.82, 3.87, 16.12], [-1.82, 2.58, 17.95], [0.0, 6.44, 17.95], [0.01, 5.13, 19.74], [-1.83, 3.86, 19.77], [-1.81, 2.54, 21.49], [0.01, 6.46, 21.57], [-0.02, 5.23, 23.38], [-1.67, 3.82, 23.34], [1.52, 2.19, 46.58], [-4.78, 4.88, 46.55], [-0.25, 7.42, 46.85], [-2.05, 8.74, 44.7], [2.45, 3.5, 44.64], [-3.84, 6.2, 44.56], [-2.07, 4.83, 42.49], [-4.81, 4.83, 42.49], [3.42, 4.87, 42.54], [-2.06, 8.71, 40.4], [-1.16, 6.12, 40.4], [-3.86, 6.16, 40.4], [-2.06, 4.84, 38.28], [-4.81, 4.83, 38.28], [-0.22, 7.45, 38.28], [-2.06, 8.71, 36.16], [-1.16, 6.12, 36.16], [-3.86, 6.16, 36.16], [-2.06, 4.84, 34.04], [-4.81, 4.83, 34.04], [-0.22, 7.45, 34.04], [-2.06, 8.71, 31.92], [-1.16, 6.12, 31.92], [-3.86, 6.16, 31.92], [-2.06, 4.86, 29.84], [-4.83, 4.84, 29.8], [-0.2, 7.48, 29.85], [-2.01, 8.68, 27.7], [-1.17, 6.17, 27.76], [-3.86, 6.18, 27.72], [-2.15, 4.81, 25.72], [-4.66, 4.87, 25.55], [-0.21, 7.19, 25.5], [-2.12, 4.76, 46.58], [-1.13, 2.3, 46.55], [3.4, 4.85, 46.85], [1.6, 6.16, 44.7], [-1.19, 6.08, 44.64], [-0.2, 3.62, 44.56], [1.57, 2.25, 42.49], [-1.16, 2.25, 42.49], [-0.22, 7.45, 42.54], [1.58, 6.13, 40.4], [2.48, 3.54, 40.4], [-0.22, 3.59, 40.4], [1.58, 2.26, 38.28], [-1.16, 2.25, 38.28], [3.43, 4.88, 38.28], [1.58, 6.13, 36.16], [2.48, 3.54, 36.16], [-0.22, 3.59, 36.16], [1.58, 2.26, 34.04], [-1.16, 2.25, 34.04], [3.43, 4.88, 34.04], [1.58, 6.13, 31.92], [2.48, 3.54, 31.92], [-0.22, 3.59, 31.92], [1.58, 2.26, 29.82], [-1.13, 2.26, 29.81], [3.43, 4.87, 29.81], [1.6, 6.23, 27.72], [-4.79, 8.68, 27.63], [-0.18, 3.66, 27.73], [1.6, 2.3, 25.62], [-1.16, 2.46, 25.66], [3.53, 5.16, 25.81]], "relaxed_positions_A": [[-1.82, 7.36, 7.46], [-3.64, 6.36, 6.91], [-3.64, 5.17, 8.79], [-5.47, 3.87, 8.85], [-1.82, 7.73, 10.68], [-3.64, 6.44, 10.66], [-3.65, 5.16, 12.48], [-5.47, 3.87, 12.48], [-1.82, 7.73, 14.3], [-3.65, 6.44, 14.3], [-3.65, 5.16, 16.12], [-5.47, 3.87, 16.12], [-1.82, 7.73, 17.95], [-3.65, 6.44, 17.95], [-3.66, 5.18, 19.78], [-5.47, 3.87, 19.75], [-1.8, 7.72, 21.55], [-3.65, 6.49, 21.6], [-3.7, 5.18, 23.4], [-5.5, 3.92, 23.28], [-5.47, 7.36, 7.46], [0.0, 1.21, 6.91], [0.0, 0.01, 8.79], [1.82, 3.87, 8.85], [-5.47, 7.73, 10.68], [0.0, 1.28, 10.66], [-7.29, 5.16, 12.48], [1.82, 3.87, 12.48], [1.82, 2.58, 14.3], [0.0, 1.29, 14.3], [0.0, 0.0, 16.12], [1.82, 3.87, 16.12], [-5.47, 7.73, 17.95], [0.0, 1.29, 17.95], [3.63, 5.13, 19.76], [1.8, 3.85, 19.77], [-5.54, 7.68, 21.56], [-0.06, 1.24, 21.61], [3.53, 4.97, 23.34], [1.66, 3.77, 23.39], [-1.82, 2.21, 7.46], [0.0, 6.36, 6.91], [0.0, 5.17, 8.79], [-1.82, 3.87, 8.85], [-1.82, 2.57, 10.68], [0.0, 6.44, 10.66], [0.0, 5.16, 12.48], [-1.82, 3.87, 12.48], [-1.82, 2.58, 14.3], [0.0, 6.44, 14.3], [0.0, 5.16, 16.12], [-1.82, 3.87, 16.12], [-1.82, 2.58, 17.95], [0.0, 6.44, 17.95], [0.01, 5.16, 19.76], [-1.83, 3.89, 19.74], [-1.81, 2.56, 21.49], [0.02, 6.48, 21.57], [-0.04, 5.28, 23.42], [-1.73, 3.93, 23.27], [1.57, 2.2, 46.63], [-4.73, 4.89, 46.6], [-0.2, 7.44, 46.9], [-2.0, 8.76, 44.75], [2.5, 3.52, 44.69], [-3.79, 6.22, 44.6], [-2.02, 4.85, 42.54], [-4.76, 4.85, 42.54], [3.47, 4.89, 42.58], [-2.02, 8.73, 40.45], [-1.11, 6.14, 40.45], [-3.81, 6.18, 40.45], [-2.02, 4.86, 38.33], [-4.76, 4.85, 38.33], [-0.17, 7.47, 38.33], [-2.02, 8.73, 36.21], [-1.11, 6.14, 36.21], [-3.81, 6.18, 36.21], [-2.02, 4.86, 34.09], [-4.76, 4.85, 34.09], [-0.17, 7.47, 34.09], [-2.02, 8.73, 31.97], [-1.11, 6.14, 31.97], [-3.81, 6.18, 31.97], [-2.03, 4.86, 29.87], [-4.76, 4.85, 29.85], [-0.16, 7.49, 29.88], [-1.98, 8.67, 27.7], [-1.14, 6.17, 27.79], [-3.83, 6.16, 27.72], [-2.12, 4.76, 25.68], [-4.65, 4.8, 25.58], [-0.18, 7.18, 25.54], [-2.07, 4.78, 46.63], [-1.08, 2.32, 46.6], [3.45, 4.86, 46.9], [1.65, 6.18, 44.75], [-1.14, 6.1, 44.69], [-0.15, 3.64, 44.6], [1.62, 2.27, 42.54], [-1.12, 2.27, 42.54], [-0.17, 7.47, 42.58], [1.63, 6.15, 40.45], [2.53, 3.56, 40.45], [-0.17, 3.6, 40.45], [1.63, 2.28, 38.33], [-1.11, 2.27, 38.33], [3.48, 4.89, 38.33], [1.63, 6.15, 36.21], [2.53, 3.56, 36.21], [-0.17, 3.6, 36.21], [1.63, 2.28, 34.09], [-1.11, 2.27, 34.09], [3.48, 4.89, 34.09], [1.63, 6.15, 31.97], [2.53, 3.56, 31.97], [-0.17, 3.6, 31.97], [1.63, 2.26, 29.85], [-1.1, 2.28, 29.86], [3.48, 4.88, 29.84], [1.64, 6.23, 27.75], [-4.76, 8.67, 27.68], [-0.14, 3.68, 27.79], [1.62, 2.31, 25.66], [-1.15, 2.45, 25.75], [3.59, 5.14, 25.81]], "largest_force_eV_per_A": 0.071}, "run_times": ["structure search with the learned potential PET-MAD and D3 (126 atoms): 320 s on 16 vCPUs (AMD EPYC).", "r²SCAN+rVV10 potentials and edges of a bulk crystal in our DFT code, 2 runs (2 to 3 atoms): 5 to 7 s each on 16 vCPUs (Intel Xeon).", "HSE06 band edges of a bulk crystal in our DFT code, 2 runs (2 to 3 atoms): 9 s each on 16 vCPUs (AMD EPYC).", "r²SCAN+rVV10 relaxation of a slab in our DFT code, 3 runs (60 to 126 atoms): 65 to 346 s each on 16 vCPUs (AMD EPYC).", "r²SCAN+rVV10 single point of a slab in our DFT code, 3 runs (60 to 126 atoms): 36 to 263 s each on 16 vCPUs (AMD EPYC)."]}